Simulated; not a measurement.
{"subject": "Diffusion of Pt along the coincidence interface of Cu(111) with Ti-terminated TiN(111)", "series": ["Solutes and the host's own atoms diffusing along the coincidence interface of Cu(111) with Ti-terminated TiN(111), in which the moving element changes", "Diffusion of Pt along interfaces of Cu (fcc), in which the liner or cap changes"], "method": "Plane-wave PAW r²SCAN, at a cutoff of 570 eV, with no spin–orbit coupling, zero-point energy, tunnelling or entropy. The periodic cell has 147 sites and one defect, 8.8 Å from its images. Its size is fixed, as are the atoms at its second interface, 14.7 Å away through the Cu and 9.6 Å on the other side. The perfect crystal's cell has 108 sites, and meshes that are about as dense. A learned potential proposed the defect's forms and the hops between them, some of several atoms at once, from 4.5 Å into the Cu, where heights are negative, to 1.0 Å beyond the interface. The guest wasn't tried on the sites of the TiN or inside that, where it may lie lower. An optimiser of ours then relaxed on r²SCAN's forces the forms that might be lowest, and the forms and saddles of the lowest routes, aiming at 0.03 eV/Å, on 6 k-points and with a Gaussian smearing of 0.25 eV. Those runs had no spin. It passed by those of the host's hops that the potential, corrected by the case's DFT results, put about 0.3 eV or more under their route's top. Hops in which atoms pass from site to site in a ring round the cell were left out. Each relaxed hop was traced from end to end, in steps that move no atom by more than about 1 Å, so a short one may have no points but its ends and its top. No frequencies were calculated. Each energy is a single point on 35 k-points, with a search for lower electronic states, extrapolated from a smearing of 0.15 eV. There the program solves a few k-points and interpolates to the rest, and the search's trials take a coarser mesh. The other methods are such single points on r²SCAN's deciding structures, on 35 k-points, scaled to their own volume of Cu: PBEsol (480 eV, lengths × 0.9964) and RPBE (480 eV, lengths × 1.0269). Lengths, charges and moments are r²SCAN's. A route is a chain of hops that carries Pt on without end, at least partly along the named direction, and its migration barrier is its highest point over that defect's lowest form. A guest and its vacancy or extra atom travel together, within about half the cell's width, so routes on which they part are left out. Each activation energy counts from the lowest state in its own cell, so where the interface binds the mover it can have a higher one than the crystal and still carry more. An activation energy adds the cost of forming that defect from the lowest state of Pt in the same cell, with the host's atoms taken from or given to the perfect crystal.", "known_errors": "In random cases without a gap, a second search, twice as hard and on another potential, changed the easiest direction's value by 0.03 eV on average (2% of the mean value), and by over 0.1 eV in 4 of 32, and the other direction's by 0.02 eV on average (1% of the mean value), and by over 0.1 eV in 3 of 32. In tests, mostly of metals' grain boundaries, a new search in a cell of about twice the area changed the easiest direction's value by 0.15 eV on average (8% of the mean value), and by over 0.1 eV in 7 of 12, and the other direction's by 0.13 eV on average (6% of the mean value), and by over 0.1 eV in 3 of 11. One ordered boundary or interface at 0 K isn't a real one, which is more disordered and has many routes.", "lab_check": "This sort missed its lab check, of activation energies along wires' interfaces. Differences between liners or caps were off by 0.39 eV, or 128% of their measured size. Real liners and caps are often amorphous, and ours are crystals.", "clean_interface": {"method": "r²SCAN", "surface_cells_of_wire_and_partner": [4, 3], "angle_between_their_shortest_lattice_vectors_deg": 30.0, "wire_strain_percent": 0, "partner_principal_strains_percent": [-2.4, -2.4], "wire_thickness_A": 14.7, "partner_thickness_A": 9.6, "wire_atoms_in_a_full_layer": 12, "wire_atoms_added_at_the_interface": 0, "wires_outer_layers": [{"atoms": 12, "spacing_from_the_partners_first_layer_A": 2.27}], "pairs_across_the_interface": {"Cu-N": {"shortest_A": 3.52}, "Cu-Ti": {"shortest_A": 2.5, "within_3.5_A": {"pairs_per_nm2": 54.2, "mean_A": 2.87}}}, "work_of_separation_J_m2": 3.65, "work_of_parting_one_layer_within_the_wire_J_m2": 3.0, "found_by": "learned potentials' searches over translations and the number of the wire's atoms, with the lowest forms relaxed in r²SCAN. The orientation and termination were chosen, and the interface was kept sharp."}, "in_the_perfect_crystal": [{"defect": "Pt on a site", "searched": {"PET-MAD": {"starts": 5, "forms": 1}, "r²SCAN": {"forms": 1}}, "forms": [{"form": "A", "Pt": {"neighbours_A": {"Cu": [2.57, 2.57, 2.57, 2.57, 2.57, 2.57, 2.57, 2.57, 2.57, 2.57, 2.57, 2.58]}, "next_atom_beyond_those_A": 3.58, "Voronoi_volume_A3": 12.1, "from_the_nearest_Cu_site_A": 0.0, "Bader_charge_e": -0.74}, "over_the_lowest_form_eV": {"r²SCAN": 0.0}}], "lowest_form_over_the_lowest_state_of_Pt_here_eV": {"r²SCAN": 0.0, "PBEsol": 0.0, "RPBE": 0.0}}, {"defect": "Pt in place of Cu, with one Cu vacancy", "searched": {"PET-MAD": {"starts": 20, "forms": 6, "paths": 8}, "r²SCAN": {"forms": 6, "paths": 1}}, "forms": [{"form": "A", "Pt": {"neighbours_A": {"Cu": [2.56, 2.56, 2.57, 2.57, 2.57, 2.57, 2.57, 2.57, 2.58, 2.58, 2.58, 2.58]}, "next_atom_beyond_those_A": 3.58, "Voronoi_volume_A3": 12.0, "from_the_nearest_Cu_site_A": 0.02, "Bader_charge_e": -0.75}, "emptiest_Cu_site_before_it_was_emptied": {"neighbours_A": {"Cu": [2.53, 2.53, 2.53, 2.53, 2.53, 2.53, 2.53, 2.53, 2.53, 2.53, 2.53, 2.53]}, "next_atom_beyond_those_A": 3.58, "Voronoi_volume_A3": 11.4}, "nearest_atom_to_that_site_now_A": 2.5, "Pt_to_that_A": 3.56, "over_the_lowest_form_eV": {"r²SCAN": 0.0}}, {"form": "B", "Pt": {"neighbours_A": {"Cu": [2.54, 2.54, 2.54, 2.54, 2.56, 2.57, 2.59, 2.59, 2.59, 2.59, 2.6]}, "next_atom_beyond_those_A": 3.51, "Voronoi_volume_A3": 13.0, "from_the_nearest_Cu_site_A": 0.06, "Bader_charge_e": -0.71}, "emptiest_Cu_site_before_it_was_emptied": {"neighbours_A": {"Cu": [2.53, 2.53, 2.53, 2.53, 2.53, 2.53, 2.53, 2.53, 2.53, 2.53, 2.53, 2.53]}, "next_atom_beyond_those_A": 3.58, "Voronoi_volume_A3": 11.4}, "nearest_atom_to_that_site_now_A": 2.46, "Pt_to_that_A": 2.46, "over_the_lowest_form_eV": {"r²SCAN": 0.0}}, {"form": "C", "Pt": {"neighbours_A": {"Cu": [2.57, 2.57, 2.57, 2.57, 2.58, 2.58, 2.58, 2.58, 2.58, 2.58, 2.58, 2.58]}, "next_atom_beyond_those_A": 3.58, "Voronoi_volume_A3": 12.1, "from_the_nearest_Cu_site_A": 0.01, "Bader_charge_e": -0.74}, "emptiest_Cu_site_before_it_was_emptied": {"neighbours_A": {"Cu": [2.53, 2.53, 2.53, 2.53, 2.53, 2.53, 2.53, 2.53, 2.53, 2.53, 2.53, 2.53]}, "next_atom_beyond_those_A": 3.58, "Voronoi_volume_A3": 11.4}, "nearest_atom_to_that_site_now_A": 2.48, "Pt_to_that_A": 6.68, "over_the_lowest_form_eV": {"r²SCAN": 0.02}}, {"form": "D", "Pt": {"neighbours_A": {"Cu": [2.57, 2.57, 2.57, 2.57, 2.58, 2.58, 2.58, 2.58, 2.58, 2.58, 2.58, 2.58]}, "next_atom_beyond_those_A": 3.57, "Voronoi_volume_A3": 12.1, "from_the_nearest_Cu_site_A": 0.01, "Bader_charge_e": -0.74}, "emptiest_Cu_site_before_it_was_emptied": {"neighbours_A": {"Cu": [2.53, 2.53, 2.53, 2.53, 2.53, 2.53, 2.53, 2.53, 2.53, 2.53, 2.53, 2.53]}, "next_atom_beyond_those_A": 3.58, "Voronoi_volume_A3": 11.4}, "nearest_atom_to_that_site_now_A": 2.49, "Pt_to_that_A": 5.65, "over_the_lowest_form_eV": {"r²SCAN": 0.04}}], "lowest_form_over_the_lowest_state_of_Pt_here_eV": {"r²SCAN": 1.12, "PBEsol": 1.22, "RPBE": 0.96}, "main_hops": [{"hop": 1, "between_forms": ["B", "B"], "atoms_that_move_A": [["Pt", 2.4]], "Pt_at_the_top": {"neighbours_A": {"Cu": [2.43, 2.43, 2.43, 2.43, 2.72, 2.72, 2.72, 2.72]}, "next_atom_beyond_those_A": 3.3, "Voronoi_volume_A3": 15.0, "Bader_charge_e": -0.6}, "top_over_its_two_ends_eV": {"r²SCAN": [1.19, 1.19]}, "top_over_the_lowest_form_eV": {"r²SCAN": 1.19}}], "lowest_route_in_any_direction": {"hops_in_a_repeat": 5, "repeat_A": 2.53, "highest_hop": 1, "migration_barrier_eV": {"r²SCAN": 1.19, "PBEsol": 1.21, "RPBE": 1.09}}}, {"defect": "Pt as an interstitial, or on a site beside an interstitial Cu atom", "not_calculated": "The learned potential put this defect's forms, and any routes that it found, over 1 eV above another's."}], "at_the_interface": [{"defect": "Pt on a site", "searched": {"PET-MAD": {"starts": 20, "forms": 4}, "r²SCAN": {"forms": 2}}, "forms": [{"form": "A", "Pt": {"height_A": -1.03, "neighbours_A": {"Ti": [2.45, 2.96, 2.99], "Cu": [2.48, 2.57, 2.6, 2.6, 2.62, 2.62, 2.65, 2.69, 2.72]}, "next_atom_beyond_those_A": 3.4, "Voronoi_volume_A3": 13.1, "from_the_nearest_Cu_site_A": 0.16}, "over_the_lowest_form_eV": {"r²SCAN": 0.0}}, {"form": "B", "Pt": {"height_A": -0.96, "neighbours_A": {"Cu": [2.51, 2.51, 2.52, 2.67, 2.67, 2.67, 2.71, 2.71, 2.71], "Ti": [2.67, 2.68, 2.68]}, "next_atom_beyond_those_A": 3.67, "Voronoi_volume_A3": 13.0, "from_the_nearest_Cu_site_A": 0.1}, "over_the_lowest_form_eV": {"r²SCAN": 0.08}}], "lowest_form_over_the_lowest_state_of_Pt_here_eV": {"r²SCAN": 0.0, "PBEsol": 0.0, "RPBE": 0.0}}, {"defect": "Pt in place of Cu, with one Cu vacancy", "searched": {"PET-MAD": {"starts": 96, "forms": 65, "paths": 151}, "r²SCAN": {"forms": 17, "paths": 21, "further_tops_looked_at": 15}}, "forms": [{"form": "A", "Pt": {"height_A": -0.99, "neighbours_A": {"Ti": [2.48, 2.74], "Cu": [2.51, 2.55, 2.58, 2.62, 2.62, 2.66, 2.67, 2.73]}, "next_atom_beyond_those_A": 3.09, "Voronoi_volume_A3": 14.0, "from_the_nearest_Cu_site_A": 0.42, "Bader_charge_e": -1.21}, "emptiest_Cu_site_before_it_was_emptied": {"height_A": -1.16, "neighbours_A": {"Cu": [2.4, 2.49, 2.53, 2.53, 2.54, 2.54, 2.54, 2.59, 2.66], "Ti": [2.5]}, "next_atom_beyond_those_A": 3.12, "Voronoi_volume_A3": 12.5}, "nearest_atom_to_that_site_now_A": 2.03, "Pt_to_that_A": 2.39, "over_the_lowest_form_eV": {"r²SCAN": 0.0}}, {"form": "B", "Pt": {"height_A": -0.96, "neighbours_A": {"Cu": [2.54, 2.55, 2.6, 2.6, 2.61, 2.68, 2.72, 2.74], "Ti": [2.59, 2.61, 2.93]}, "next_atom_beyond_those_A": 3.49, "Voronoi_volume_A3": 14.1, "from_the_nearest_Cu_site_A": 0.4, "Bader_charge_e": -1.27}, "emptiest_Cu_site_before_it_was_emptied": {"height_A": -1.16, "neighbours_A": {"Cu": [2.4, 2.49, 2.53, 2.53, 2.54, 2.54, 2.54, 2.59, 2.66], "Ti": [2.5]}, "next_atom_beyond_those_A": 3.12, "Voronoi_volume_A3": 12.5}, "nearest_atom_to_that_site_now_A": 2.03, "Pt_to_that_A": 2.03, "over_the_lowest_form_eV": {"r²SCAN": 0.02}}, {"form": "C", "Pt": {"height_A": -1.0, "neighbours_A": {"Ti": [2.48, 2.76], "Cu": [2.53, 2.58, 2.61, 2.61, 2.62, 2.62, 2.65, 2.71, 2.75]}, "next_atom_beyond_those_A": 3.11, "Voronoi_volume_A3": 13.3, "from_the_nearest_Cu_site_A": 0.42, "Bader_charge_e": -1.18}, "emptiest_Cu_site_before_it_was_emptied": {"height_A": -1.16, "neighbours_A": {"Cu": [2.4, 2.49, 2.53, 2.53, 2.54, 2.54, 2.54, 2.59, 2.66], "Ti": [2.5]}, "next_atom_beyond_those_A": 3.12, "Voronoi_volume_A3": 12.5}, "nearest_atom_to_that_site_now_A": 1.87, "Pt_to_that_A": 3.83, "over_the_lowest_form_eV": {"r²SCAN": 0.04}}, {"form": "D", "Pt": {"height_A": -1.01, "neighbours_A": {"Ti": [2.48, 2.79], "Cu": [2.53, 2.59, 2.6, 2.61, 2.61, 2.61, 2.68, 2.7, 2.7]}, "next_atom_beyond_those_A": 3.12, "Voronoi_volume_A3": 13.3, "from_the_nearest_Cu_site_A": 0.41, "Bader_charge_e": -1.16}, "emptiest_Cu_site_before_it_was_emptied": {"height_A": -1.16, "neighbours_A": {"Cu": [2.4, 2.49, 2.53, 2.53, 2.54, 2.54, 2.54, 2.59, 2.66], "Ti": [2.5]}, "next_atom_beyond_those_A": 3.12, "Voronoi_volume_A3": 12.5}, "nearest_atom_to_that_site_now_A": 1.88, "Pt_to_that_A": 3.86, "over_the_lowest_form_eV": {"r²SCAN": 0.06}}, {"form": "E", "Pt": {"height_A": -1.07, "neighbours_A": {"Ti": [2.4], "Cu": [2.5, 2.56, 2.59, 2.59, 2.61, 2.66, 2.68, 2.72, 2.72]}, "next_atom_beyond_those_A": 3.13, "Voronoi_volume_A3": 13.3, "from_the_nearest_Cu_site_A": 0.18, "Bader_charge_e": -1.06}, "emptiest_Cu_site_before_it_was_emptied": {"height_A": -1.16, "neighbours_A": {"Cu": [2.4, 2.49, 2.53, 2.53, 2.54, 2.54, 2.54, 2.59, 2.66], "Ti": [2.5]}, "next_atom_beyond_those_A": 3.12, "Voronoi_volume_A3": 12.5}, "nearest_atom_to_that_site_now_A": 2.03, "Pt_to_that_A": 4.96, "over_the_lowest_form_eV": {"r²SCAN": 0.26}}], "lowest_form_over_the_lowest_state_of_Pt_here_eV": {"r²SCAN": 0.82, "PBEsol": 0.93, "RPBE": 0.81}, "main_hops": [{"hop": 1, "between_forms": ["C", "A"], "atoms_that_move_A": [["Pt", 2.0], ["Cu", 1.94]], "Pt_at_the_top": {"height_A": -0.92, "neighbours_A": {"Ti": [2.49, 2.58, 2.84], "Cu": [2.5, 2.5, 2.5, 2.91, 2.95, 2.95]}, "next_atom_beyond_those_A": 3.26, "Voronoi_volume_A3": 15.7, "Bader_charge_e": -1.17}, "top_over_its_two_ends_eV": {"r²SCAN": [0.6, 0.65]}, "top_over_the_lowest_form_eV": {"r²SCAN": 0.65}}, {"hop": 2, "between_forms": ["A", "one that isn't listed"], "atoms_that_move_A": [["Cu", 1.95]], "Cu_at_the_top": {"height_A": -1.01, "neighbours_A": {"Cu": [2.34, 2.39, 2.76], "Pt": [2.46], "Ti": [2.67, 2.72, 2.73]}, "next_atom_beyond_those_A": 2.98, "Voronoi_volume_A3": 15.4, "Bader_charge_e": -0.26}, "top_over_the_lowest_form_eV": {"r²SCAN": 0.68}}, {"hop": 3, "between_forms": ["one that isn't listed", "C"], "atoms_that_move_A": [["Cu", 2.64]], "Cu_at_the_top": {"height_A": -1.05, "neighbours_A": {"Cu": [2.29, 2.36, 2.41, 2.67, 2.78], "Ti": [2.59, 2.64]}, "next_atom_beyond_those_A": 3.03, "Voronoi_volume_A3": 14.8, "Bader_charge_e": -0.39}, "top_over_the_lowest_form_eV": {"r²SCAN": 0.69}}, {"hop": 4, "between_forms": ["one that isn't listed", "E"], "atoms_that_move_A": [["Cu", 1.24], ["Cu", 0.98], ["Cu", 0.85], ["Cu", 0.83]], "Cu_at_the_top": {"height_A": -1.04, "neighbours_A": {"Cu": [2.34, 2.37, 2.42, 2.54, 2.57, 2.72, 2.81], "Ti": [2.59, 2.74]}, "next_atom_beyond_those_A": 3.0, "Voronoi_volume_A3": 13.7, "Bader_charge_e": -0.35}, "top_over_the_lowest_form_eV": {"r²SCAN": 0.7}}, {"hop": 5, "between_forms": ["E", "D"], "atoms_that_move_A": [["Cu", 2.5]], "Cu_at_the_top": {"height_A": -1.08, "neighbours_A": {"Cu": [2.29, 2.33, 2.4, 2.63, 2.81], "Ti": [2.56, 2.68]}, "next_atom_beyond_those_A": 3.05, "Voronoi_volume_A3": 14.9, "Bader_charge_e": -0.38}, "top_over_its_two_ends_eV": {"r²SCAN": [0.46, 0.66]}, "top_over_the_lowest_form_eV": {"r²SCAN": 0.72}}], "lowest_route_along_[-101]": {"hops_in_a_repeat": 15, "repeat_A": {"[-101]": 2.53, "[1-21]": 4.38}, "highest_hop": 5, "migration_barrier_eV": {"r²SCAN": 0.72, "PBEsol": 0.73, "RPBE": 0.58}}, "lowest_route_along_[1-21]": {"hops_in_a_repeat": 15, "repeat_A": {"[-101]": 2.53, "[1-21]": 4.38}, "highest_hop": 5, "migration_barrier_eV": {"r²SCAN": 0.72, "PBEsol": 0.73, "RPBE": 0.58}}}, {"defect": "Pt as an interstitial, or on a site beside an interstitial Cu atom", "not_calculated": "The learned potential put this defect's forms, and any routes that it found, over 1 eV above another's."}], "result": {"in the perfect crystal": {"carried_in_r²SCAN_by": "Pt in place of Cu, with one Cu vacancy", "activation_energy_eV": {"r²SCAN": 2.31, "PBEsol": 2.43, "RPBE": 2.05}}, "along [-101]": {"carried_in_r²SCAN_by": "Pt in place of Cu, with one Cu vacancy", "activation_energy_eV": {"r²SCAN": 1.54, "PBEsol": 1.67, "RPBE": 1.39}}, "along [1-21]": {"carried_in_r²SCAN_by": "Pt in place of Cu, with one Cu vacancy", "activation_energy_eV": {"r²SCAN": 1.54, "PBEsol": 1.67, "RPBE": 1.39}}, "segregation_energy_eV_negative_if_bound": {"r²SCAN": -0.48, "PBEsol": -0.48, "RPBE": -0.47}, "easiest_top_over_the_lowest_state_in_the_perfect_crystal_eV": {"r²SCAN": 1.06, "PBEsol": 1.19, "RPBE": 0.92}, "easiest_direction_less_the_perfect_crystal_eV": {"r²SCAN": -0.77, "PBEsol": -0.76, "RPBE": -0.67}, "agreement": "The methods agree on the sign. In r²SCAN, PBEsol and RPBE the activation energy is lower along the interface. They span 0.10 eV, or 13% of the largest.", "with_the_segregation_energy_counted": {"about": "That difference plus the segregation energy is the change in the activation energy of the flux of Pt, while it's dilute and in equilibrium with the perfect crystal. A strongly bound one soon fills its sites, and then gains less.", "easiest_direction_less_the_perfect_crystal_eV": {"r²SCAN": -1.25, "PBEsol": -1.24, "RPBE": -1.14}, "agreement": "The methods agree on the sign. In r²SCAN, PBEsol and RPBE that flux has a lower activation energy along the interface. They span 0.11 eV, or 9% of the largest."}, "log10_rates": {"about": "The common logarithm of (kT/h) exp(−E/kT), per second, with that activation energy as E. The prefactor is assumed, and entropies and correlation are left out, so it may be off by a few powers of ten.", "at_100_C": {"easiest direction": {"r²SCAN": -7.9, "PBEsol": -9.7, "RPBE": -5.9, "spread": 3.8}, "perfect crystal": {"r²SCAN": -18.3, "PBEsol": -19.9, "RPBE": -14.8, "spread": 5.1}}, "at_400_C": {"easiest direction": {"r²SCAN": 1.6, "PBEsol": 0.6, "RPBE": 2.7, "spread": 2.1}, "perfect crystal": {"r²SCAN": -4.1, "PBEsol": -5.0, "RPBE": -2.2, "spread": 2.8}}}}, "structures": {"of": "Pt in place of Cu, with one Cu vacancy, at the interface, relaxed in r²SCAN", "cell_A": [[7.5849, 4.3791, 0.0], [-7.5849, 4.3791, 0.0], [0.0, 0.0, 24.2582]], "interface_at_z_A": 12.13, "symbols": "N N N Ti Ti Ti N N N Ti Ti Ti N N N Ti Ti Ti Cu Cu Cu Cu Cu Cu Cu Cu Cu Cu Cu Cu Ti Ti Ti N N N Ti Ti Ti N N N Ti Ti Ti Ti Ti Ti N N N Ti Ti Ti N N N Ti Ti Ti Ti Ti Ti N N N Ti Ti Ti N N N Ti Ti Ti Cu Cu Cu Cu Cu Cu Cu Cu Cu Cu Cu Cu Cu Cu Cu Cu Cu Cu Cu Cu Cu Cu Cu Cu Cu Cu Cu Cu Cu Cu Cu Cu Cu Cu Cu Cu Cu Cu Cu Cu Cu Cu Cu Cu Cu Cu Cu Cu Cu Cu Cu Cu Cu Cu Cu Cu Cu Cu Cu Cu Cu Cu Cu Cu Cu Cu Cu Cu Cu Cu Pt", "lowest_form_A": [[-1.7, 2.94, 19.38], [0.83, 1.48, 19.42], [3.36, 0.02, 19.42], [2.54, 1.51, 20.56], [-2.52, 4.37, 20.56], [-0.04, 2.94, 20.56], [-4.22, 7.32, 19.38], [-1.7, 5.86, 19.42], [0.83, 4.4, 19.42], [0.01, 5.89, 20.56], [-5.05, 8.75, 20.56], [-2.57, 7.32, 20.56], [0.83, 7.32, 19.38], [3.36, 5.86, 19.42], [5.89, 4.4, 19.42], [5.06, 5.89, 20.56], [0.01, 8.75, 20.56], [2.49, 7.32, 20.56], [0.97, 2.94, 22.84], [2.03, 0.63, 22.84], [4.56, 0.86, 22.84], [-1.7, 2.94, 22.77], [-1.56, 7.32, 22.84], [-0.5, 5.01, 22.84], [2.03, 5.24, 22.84], [-4.22, 7.32, 22.77], [3.5, 7.32, 22.84], [4.56, 5.01, 22.84], [7.08, 5.24, 22.84], [0.83, 7.32, 22.77], [2.51, 1.52, 13.26], [-2.53, 4.38, 13.27], [-0.04, 2.98, 13.29], [-0.86, 1.49, 14.4], [1.65, 0.05, 14.39], [1.66, 2.95, 14.45], [3.35, 0.04, 15.64], [-1.71, 2.96, 15.65], [0.82, 1.48, 15.62], [-0.02, 0.03, 16.9], [-0.02, 2.95, 16.91], [2.51, 1.49, 16.91], [1.67, 2.94, 18.18], [-0.85, 1.48, 18.18], [1.68, 0.03, 18.18], [-0.02, 5.91, 13.26], [-5.07, 8.75, 13.26], [-2.55, 7.34, 13.27], [-3.38, 5.87, 14.42], [-0.86, 4.44, 14.44], [-0.86, 7.36, 14.4], [0.82, 4.42, 15.65], [-4.22, 7.33, 15.66], [-1.7, 5.88, 15.64], [-2.54, 4.41, 16.91], [-2.54, 7.33, 16.91], [-0.01, 5.88, 16.91], [-0.86, 7.32, 18.18], [-3.38, 5.86, 18.19], [-0.85, 4.41, 18.18], [5.02, 5.9, 13.29], [-0.02, 8.8, 13.1], [2.49, 7.34, 13.27], [1.67, 5.87, 14.41], [4.19, 4.42, 14.43], [4.18, 7.34, 14.44], [5.89, 4.42, 15.62], [0.82, 7.34, 15.62], [3.35, 5.87, 15.64], [2.51, 4.41, 16.92], [2.51, 7.33, 16.91], [5.04, 5.87, 16.91], [4.2, 7.32, 18.18], [1.68, 5.86, 18.18], [4.2, 4.41, 18.18], [2.16, 2.13, 0.65], [3.41, -0.03, 0.66], [0.85, -0.04, 0.66], [-0.37, 2.18, 0.66], [3.45, 1.38, 2.73], [2.18, 3.56, 2.72], [-0.35, 3.58, 2.73], [0.92, 1.38, 2.73], [-0.31, 0.6, 4.8], [-1.56, 2.8, 4.79], [0.95, 2.79, 4.8], [2.22, 0.6, 4.8], [1.0, -0.18, 6.88], [-0.26, 2.01, 6.88], [2.25, 2.02, 6.86], [3.53, -0.18, 6.86], [-0.23, 3.42, 8.92], [1.01, 1.21, 8.96], [3.52, 1.26, 8.9], [2.3, 3.46, 8.9], [2.33, 0.34, 11.02], [-1.48, 2.64, 11.08], [-0.36, 6.52, 0.65], [0.88, 4.35, 0.66], [-1.68, 4.34, 0.66], [-2.9, 6.56, 0.66], [0.92, 5.76, 2.72], [-0.35, 7.94, 2.73], [-2.88, 7.95, 2.73], [-1.61, 5.76, 2.72], [-2.84, 4.98, 4.78], [-4.11, 7.17, 4.79], [-1.57, 7.18, 4.8], [-0.31, 4.99, 4.78], [-1.53, 4.21, 6.85], [-2.81, 6.4, 6.85], [-0.27, 6.41, 6.85], [0.99, 4.22, 6.85], [-2.75, 7.8, 8.93], [-1.49, 5.64, 8.89], [1.0, 5.65, 8.9], [-0.23, 7.83, 8.96], [-1.38, 7.03, 11.03], [-0.26, 4.8, 11.0], [-2.78, 4.96, 10.9], [-3.94, 7.1, 11.05], [4.69, 6.51, 0.65], [5.94, 4.35, 0.66], [3.38, 4.34, 0.66], [2.15, 6.56, 0.66], [5.98, 5.76, 2.73], [4.71, 7.94, 2.73], [2.18, 7.95, 2.73], [3.45, 5.76, 2.72], [2.22, 4.98, 4.78], [0.96, 7.18, 4.8], [3.49, 7.17, 4.79], [4.75, 4.98, 4.8], [3.53, 4.2, 6.85], [2.27, 6.39, 6.85], [4.8, 6.4, 6.86], [6.06, 4.21, 6.89], [2.31, 7.78, 8.93], [3.6, 5.63, 8.9], [6.1, 5.62, 8.98], [4.85, 7.82, 8.92], [3.7, 7.02, 11.03], [4.93, 4.77, 11.04], [2.31, 4.98, 10.89], [1.04, 7.05, 11.05], [1.14, 2.59, 11.14]], "top_of_the_easiest_route_A": [[-1.7, 2.94, 19.38], [0.83, 1.48, 19.42], [3.36, 0.02, 19.42], [2.54, 1.51, 20.56], [-2.52, 4.37, 20.56], [-0.04, 2.94, 20.56], [-4.22, 7.32, 19.38], [-1.7, 5.86, 19.42], [0.83, 4.4, 19.42], [0.01, 5.89, 20.56], [-5.05, 8.75, 20.56], [-2.57, 7.32, 20.56], [0.83, 7.32, 19.38], [3.36, 5.86, 19.42], [5.89, 4.4, 19.42], [5.06, 5.89, 20.56], [0.01, 8.75, 20.56], [2.49, 7.32, 20.56], [0.97, 2.94, 22.84], [2.03, 0.63, 22.84], [4.56, 0.86, 22.84], [-1.7, 2.94, 22.77], [-1.56, 7.32, 22.84], [-0.5, 5.01, 22.84], [2.03, 5.24, 22.84], [-4.22, 7.32, 22.77], [3.5, 7.32, 22.84], [4.56, 5.01, 22.84], [7.08, 5.24, 22.84], [0.83, 7.32, 22.77], [2.54, 1.51, 13.25], [-2.54, 4.37, 13.26], [-0.04, 2.91, 13.29], [-0.87, 1.45, 14.43], [1.68, 0.03, 14.42], [1.67, 2.93, 14.44], [3.36, 0.01, 15.64], [-1.7, 2.93, 15.64], [0.83, 1.46, 15.65], [-0.01, 0.01, 16.91], [-0.01, 2.93, 16.92], [2.52, 1.48, 16.91], [1.67, 2.94, 18.18], [-0.85, 1.47, 18.18], [1.68, 0.02, 18.18], [0.04, 5.84, 13.27], [-5.05, 8.74, 13.26], [-2.52, 7.28, 13.19], [-3.37, 5.85, 14.41], [-0.85, 4.39, 14.42], [-0.85, 7.29, 14.4], [0.83, 4.39, 15.65], [-4.21, 7.31, 15.64], [-1.69, 5.85, 15.63], [-2.54, 4.39, 16.91], [-2.54, 7.31, 16.91], [-0.01, 5.85, 16.91], [-0.86, 7.32, 18.18], [-3.38, 5.85, 18.18], [-0.85, 4.4, 18.18], [5.04, 5.87, 13.2], [-0.0, 8.75, 13.28], [2.49, 7.31, 13.27], [1.69, 5.83, 14.43], [4.22, 4.38, 14.39], [4.19, 7.31, 14.42], [5.88, 4.38, 15.62], [0.84, 7.31, 15.64], [3.36, 5.85, 15.63], [2.52, 4.39, 16.91], [2.52, 7.31, 16.91], [5.05, 5.85, 16.91], [4.2, 7.32, 18.18], [1.68, 5.85, 18.18], [4.21, 4.4, 18.18], [2.13, 2.22, 0.66], [3.37, 0.05, 0.66], [0.81, 0.04, 0.66], [-0.42, 2.27, 0.66], [3.38, 1.54, 2.72], [2.1, 3.73, 2.72], [-0.42, 3.74, 2.72], [0.84, 1.54, 2.72], [-0.41, 0.84, 4.81], [-1.68, 3.03, 4.79], [0.85, 3.03, 4.78], [2.11, 0.84, 4.79], [0.86, 0.13, 6.9], [-0.41, 2.33, 6.86], [2.12, 2.33, 6.83], [3.38, 0.13, 6.86], [-0.42, 3.82, 8.91], [0.88, 1.65, 8.9], [3.37, 1.62, 8.89], [2.16, 3.86, 8.86], [2.14, 0.79, 10.92], [-0.22, 1.12, 11.04], [-1.65, 3.11, 11.06], [-0.4, 6.6, 0.66], [0.84, 4.43, 0.66], [-1.72, 4.43, 0.66], [-2.94, 6.65, 0.65], [0.85, 5.92, 2.73], [-0.42, 8.11, 2.74], [-2.95, 8.11, 2.72], [-1.68, 5.92, 2.72], [-2.95, 5.21, 4.78], [-4.21, 7.41, 4.77], [-1.67, 7.41, 4.8], [-0.42, 5.23, 4.79], [-1.67, 4.53, 6.84], [-2.95, 6.7, 6.82], [-0.4, 6.72, 6.89], [0.85, 4.52, 6.85], [-2.96, 8.17, 8.86], [-1.7, 6.04, 8.88], [0.85, 6.01, 8.96], [-0.44, 8.21, 9.04], [-0.58, 5.37, 10.93], [-2.97, 5.42, 10.99], [-4.15, 7.48, 11.02], [4.66, 6.6, 0.66], [5.9, 4.43, 0.66], [3.34, 4.43, 0.66], [2.11, 6.65, 0.66], [5.91, 5.92, 2.73], [4.63, 8.1, 2.73], [2.11, 8.11, 2.73], [3.38, 5.92, 2.72], [2.11, 5.22, 4.78], [0.86, 7.41, 4.81], [3.38, 7.4, 4.8], [4.65, 5.22, 4.79], [3.39, 4.53, 6.82], [2.13, 6.69, 6.87], [4.66, 6.71, 6.88], [5.93, 4.52, 6.88], [2.12, 8.13, 8.93], [3.45, 6.0, 8.95], [5.92, 6.0, 8.98], [4.68, 8.22, 8.92], [3.57, 7.53, 11.01], [5.3, 4.5, 11.05], [2.24, 5.54, 11.04], [0.76, 7.49, 11.11], [0.99, 3.33, 11.1]]}, "run_times": ["search for forms and paths on the learned potential PET-MAD, 22 runs (107 to 147 atoms): 1 to 2,982 s each on 8 vCPUs (AMD EPYC, AMD EPYC 9755, Intel Xeon).", "search for forms and paths on the learned potential PET-MAD, 3 runs (146 to 148 atoms): 39 to 2,093 s each on 16 vCPUs (AMD EPYC, Intel Xeon).", "force constants on the learned potential PET-MAD, from which DFT's optimiser starts, 16 runs (146 to 147 atoms): 59 to 356 s each on 8 vCPUs (AMD EPYC, AMD EPYC 9755, Intel Xeon).", "r²SCAN relaxations of forms, paths and saddles in the DFT code, 22 runs (146 to 147 atoms): 12 to 115 s each on one H100.", "r²SCAN single point, with a search for lower electronic states, in the DFT code, 14 runs (107 to 147 atoms): 39 to 76 s each on one H100.", "PBEsol stresses of the perfect crystal, for its lattice, in the DFT code (1 atoms): 4 s on 16 vCPUs (AMD EPYC).", "PBEsol single point, with a search for lower electronic states, in the DFT code, 10 runs (107 to 147 atoms): 22 to 42 s each on one H100.", "RPBE stresses of the perfect crystal, for its lattice, in the DFT code (1 atoms): 5 s on 16 vCPUs (AMD EPYC).", "RPBE single point, with a search for lower electronic states, in the DFT code, 10 runs (107 to 147 atoms): 24 to 35 s each on one H100.", "PBEsol single point, with a search for lower electronic states, in the DFT code (147 atoms): 26 s on one H200.", "RPBE single point, with a search for lower electronic states, in the DFT code (147 atoms): 28 s on one H200.", "r²SCAN relaxations of forms, paths and saddles in the DFT code, 5 runs (107 to 108 atoms): 141 to 454 s each on 8 vCPUs (AMD EPYC).", "r²SCAN single point, with a search for lower electronic states, in the DFT code, 5 runs (107 to 108 atoms): 41 to 53 s each on one H200.", "r²SCAN single point, with a search for lower electronic states, in the DFT code (108 atoms): 474 s on 16 vCPUs (AMD EPYC)."]}